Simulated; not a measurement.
{"material": "P-4m2 AlInAs₂(100) [zincblende (110)] on P4₂/mnm FeGa₃(001)", "family": "junctions of semiconductors and insulators", "design": {"substrate": "FeGa3", "film": "AlInAs2", "fit": 1}, "method": "One abrupt interface between two stoichiometric slabs in vacuum, at 0 K, with the film strained to the substrate. Indices are on the axes of each space group's standard setting. Each crystal was relaxed beforehand in r²SCAN+rVV10 in VASP. The learned potential PET-MAD ranked its faces and endings, and with D3 chose the arrangement, and but for magnetic metals and some other magnets set the film's thinning and inner displacements and each slab's far face, which DFT holds as they are. r²SCAN+rVV10 in our DFT code (PAW, 480 eV, dipole correction) relaxed up to 6 Å on each side of the interface, and the same atoms of each slab alone, for up to three pairs of endings. The values are those of the pair with the highest work of separation less the cost of its two cuts, which is the potential's less what the bare slabs gain in DFT. Band edges are those of the unstrained bulk crystals in HSE06, plus any spin–orbit shift from r²SCAN in VASP, lined up by the atoms' potentials in each slab's middle, and followed to the interface along any field there.", "check_against_measurements": {"summary": "The valence offsets were compared with published measurements on 103 pairs, whatever face was measured, and the conduction offsets on 40, many of them derived from measured gaps. They were 0.91 and 0.93 eV off (root mean square). Half of the valence offsets were within 0.38 eV, but 19 missed by over 1 eV, and the worst by 3.9 eV. Sorted afterwards, those with a face that is said to be made neutral by a partly filled plane, or with a warning of a field, did no better than predicting no change, and those with a gap of over 6 eV were about 1.2 eV off. The work and the dipole are unchecked. About a fifth of the library was added after this comparison: most of its magnets, ordered alloys and semimetals, every crystal of over 24 atoms, and those with Pr, Nd or a noble gas.", "properties": {"valence offset": {"bar": "missed, with a mean error in a change of 0.92 eV, against a bar of 0.35 and 1.76 for predicting no change", "least_change_taken_as_resolved": "0.95 eV"}, "conduction offset": {"bar": "missed, with a mean error in a change of 0.70 eV, against a bar of 0.35 and 1.42 for predicting no change", "least_change_taken_as_resolved": "0.95 eV"}}}, "warnings": ["Under this face, AlInAs₂'s ordered cell has planes with unlike shares of In and Al, where a random alloy's are alike. So its bare levels and the values belong to this ordering and ending, and needn't be the alloy's.", "AlInAs₂ is a small ordered cell, which stands for a crystal whose mixed atoms are usually disordered. Its gap and band edges may differ from a random one's by a few tenths of an eV.", "Nothing tests how far the two crystals would react in time, or whether this interface could be grown. Other faces, endings or oxygen contents can give very different values."], "caution": "Some of these results are doubtful; see the notes after them.", "substrate": {"formula": "FeGa3", "space_group": "P4_2/mnm", "lattice_lengths_A": [6.168, 6.168, 6.461], "face": "(001)", "cells_in_the_ending": 1, "outer_planes_before_relaxing": "Ga₂, Fe₂Ga₂ at 1.7 Å (the cut goes through a plane of Ga₄, and leaves it partly filled, with Ga₂)", "on_the_relaxed_bare_face": "each element's outermost atom lies at a depth of 0.0 Å for Ga and 1.3 Å for Fe", "hse06_gap_eV": 0.92, "r2scan_rvv10_gap_without_spin_orbit_coupling_eV": 0.58, "spin_orbit_coupling_included": true, "bare_ionisation_energy_eV": 4.7, "bare_electron_affinity_eV": 3.78}, "film": {"formula": "AlInAs2", "space_group": "P-4m2", "lattice_lengths_A": [4.14, 4.14, 5.898], "face": "(100)", "cells_in_the_ending": 1, "outer_planes_before_relaxing": "AlAs, InAs at 2.1 Å", "on_the_relaxed_bare_face": "each element's outermost atom lies at a depth of 0.0 Å for As, 0.8 Å for Al and 2.2 Å for In", "note": "The lattice lengths are the unstrained crystal's, and the bare levels the strained film's.", "hse06_gap_eV": 1.4, "r2scan_rvv10_gap_without_spin_orbit_coupling_eV": 1.22, "spin_orbit_coupling_included": true, "bare_ionisation_energy_eV": 5.51, "bare_electron_affinity_eV": 4.11}, "fit": "3 cells of AlInAs₂(100) on 2 of FeGa₃(001), with [001] along [100], in 76.1 Å² and 184 atoms; the film is strained by +4.6% and −0.7% in the plane and −1.7% along its normal", "values": {"valence_offset_eV": -0.38, "conduction_offset_eV": 0.1, "work_of_separation_J_per_m2": 1.62, "shortest_distance_across_A": 2.42, "interface_dipole_eV": 0.43, "alignment": "between types I and II, as the two conduction edges are nearly level"}, "standard_errors": {}, "definitions": {"valence_offset_eV": "The film's valence edge less the substrate's.", "conduction_offset_eV": "The film's conduction edge less the substrate's.", "work_of_separation_J_per_m2": "The energy to part the interface into two relaxed slabs, with the film still strained.", "shortest_distance_across_A": "The shortest distance between an atom of the substrate and one of the film.", "interface_dipole_eV": "How far joining raises the film's levels against the substrate's, from where a common vacuum level puts them."}, "search": ["the learned potential PET-MAD, with D3's dispersion, relaxed 48 placings of 4 pairs of endings, and has a work of separation of 1.66 J/m² for this one", "FeGa₃ ends, before relaxing and in one cell of its face, in Ga₂, Fe₂Ga₂ at 1.7 Å (the cut goes through a plane of Ga₄, and leaves it partly filled, with Ga₂)", "AlInAs₂ ends, before relaxing and in one cell of its face, in AlAs, InAs at 2.1 Å", "AlInAs₂'s indices are on its ordered cell's axes, and its (100) is the (110) face of its parent zincblende"], "other_endings": ["in the same DFT with FeGa₃ ending in another arrangement of the same planes, which ranks 0.21 J/m² behind: valence offset −0.43 eV, conduction offset +0.05 eV, dipole +0.26 eV and work of separation 1.45 J/m², with a bare ionisation energy of 4.82 eV for FeGa₃ and As–Fe nearest across (its joined cell's furthest atom, of Ga, moved 2.05 Å; less sure, for next to no gap in the joined cell, states deep in a bare slab's gap and a rearranged joined cell)", "in the same DFT with AlInAs₂ ending in InAs, AlAs at 2.1 Å, which ranks 0.33 J/m² behind: valence offset −0.14 eV, conduction offset +0.33 eV, dipole +0.56 eV and work of separation 1.30 J/m², with a bare ionisation energy of 5.41 eV for AlInAs₂ and As–Ga nearest across (its joined cell's furthest atom, of Ga, moved 2.66 Å; less sure, for next to no gap in the joined cell and a rearranged joined cell)"], "bonding": "shortest distance across 2.42 Å (As–Ga, the film's atom first); contacts within 1.17 times their covalent radii and 0.7 Å of both atoms' shortest: As–Ga 5.3 per nm² at 2.42–2.74 Å, Al–Fe 5.3 per nm² at 2.42–2.63 Å, As–Fe 2.6 per nm² at 2.50–2.68 Å, Al–Ga 5.3 per nm² at 2.54–2.75 Å", "structure": {"cell_A": [[6.168, 0.0, 0.0], [0.0, 12.335, 0.0], [0.0, 0.0, 60.48]], "symbols": "Ga Ga Fe Fe Ga Ga Ga Ga Ga Ga Fe Fe Ga Ga Ga Ga Ga Ga Fe Fe Ga Ga Ga Ga Ga Ga Fe Fe Ga Ga Ga Ga Ga Ga Fe Fe Ga Ga Ga Ga Ga Ga Fe Fe Ga Ga Ga Ga Ga Ga Fe Fe Ga Ga Ga Ga Ga Ga Fe Fe Ga Ga Ga Ga Ga Ga Fe Fe Ga Ga Ga Ga Ga Ga Fe Fe Ga Ga Ga Ga Ga Ga Fe Fe Ga Ga Ga Ga Ga Ga Fe Fe Ga Ga Ga Ga Ga Ga Fe Fe Ga Ga Ga Ga Ga Ga Fe Fe Ga Ga Ga Ga In As Al As In As Al As In As Al As In As Al As In As Al As In As Al As In As Al As In As Al As In As Al As In As Al As In As Al As In As Al As In As Al As In As Al As In As Al As In As Al As In As Al As In As Al As", "substrate_atoms": 112, "positions_from_the_learned_potential_A": [[4.3, 3.47, 7.58], [5.2, 1.05, 7.47], [5.19, 5.21, 8.79], [0.89, 0.9, 8.93], [0.48, 3.2, 8.65], [3.0, 12.29, 8.61], [0.97, 5.2, 10.37], [5.19, 0.99, 10.38], [4.06, 4.05, 10.5], [2.16, 2.09, 10.5], [4.05, 2.12, 12.07], [2.13, 4.04, 12.08], [0.0, 3.09, 12.04], [3.09, 12.33, 12.05], [2.13, 2.13, 13.6], [4.04, 4.04, 13.6], [5.21, 0.96, 13.77], [0.96, 5.21, 13.77], [5.2, 5.2, 15.3], [0.97, 0.97, 15.3], [0.0, 3.08, 15.3], [3.08, 0.0, 15.3], [0.96, 5.21, 16.83], [5.21, 0.96, 16.83], [4.04, 4.04, 17.0], [2.13, 2.13, 17.0], [4.05, 2.12, 18.53], [2.12, 4.05, 18.53], [0.0, 3.08, 18.53], [3.08, 0.0, 18.53], [2.13, 2.13, 20.06], [4.04, 4.04, 20.06], [5.21, 0.96, 20.23], [0.96, 5.21, 20.23], [5.2, 5.2, 21.76], [0.97, 0.97, 21.76], [0.0, 3.08, 21.76], [3.08, 0.0, 21.76], [0.96, 5.21, 23.29], [5.21, 0.96, 23.29], [4.04, 4.04, 23.46], [2.13, 2.13, 23.46], [4.05, 2.12, 24.98], [2.11, 4.06, 24.99], [0.01, 3.08, 24.99], [3.08, 12.33, 24.98], [2.19, 2.08, 26.53], [4.04, 4.09, 26.46], [5.22, 0.91, 26.63], [0.99, 5.28, 26.73], [5.14, 5.16, 28.26], [1.01, 1.02, 28.28], [0.12, 3.15, 28.04], [3.01, 12.23, 28.46], [5.01, 1.22, 29.37], [3.84, 3.51, 29.35], [4.3, 9.63, 7.58], [5.2, 7.21, 7.47], [5.19, 11.38, 8.79], [0.89, 7.07, 8.93], [0.48, 9.37, 8.65], [3.0, 6.12, 8.61], [0.97, 11.36, 10.37], [5.19, 7.16, 10.38], [4.06, 10.21, 10.5], [2.16, 8.25, 10.5], [4.05, 8.29, 12.07], [2.13, 10.21, 12.08], [0.0, 9.26, 12.04], [3.09, 6.16, 12.05], [2.13, 8.29, 13.6], [4.04, 10.21, 13.6], [5.21, 7.13, 13.77], [0.96, 11.38, 13.77], [5.2, 11.37, 15.3], [0.97, 7.13, 15.3], [0.0, 9.25, 15.3], [3.08, 6.17, 15.3], [0.96, 11.38, 16.83], [5.21, 7.13, 16.83], [4.04, 10.21, 17.0], [2.13, 8.29, 17.0], [4.05, 8.29, 18.53], [2.12, 10.22, 18.53], [0.0, 9.25, 18.53], [3.08, 6.17, 18.53], [2.13, 8.29, 20.06], [4.04, 10.21, 20.06], [5.21, 7.13, 20.23], [0.96, 11.38, 20.23], [5.2, 11.37, 21.76], [0.97, 7.13, 21.76], [0.0, 9.25, 21.76], [3.08, 6.17, 21.76], [0.96, 11.38, 23.29], [5.21, 7.13, 23.29], [4.04, 10.21, 23.46], [2.13, 8.29, 23.46], [4.06, 8.28, 25.01], [2.12, 10.21, 24.99], [0.02, 9.24, 25.03], [3.07, 6.18, 24.99], [2.2, 8.27, 26.64], [4.05, 10.25, 26.49], [5.24, 7.12, 26.69], [1.01, 11.43, 26.71], [5.2, 11.39, 28.2], [0.94, 7.14, 28.34], [0.28, 9.38, 28.27], [3.0, 6.04, 28.38], [4.94, 7.3, 29.37], [4.01, 9.69, 29.33], [4.15, 2.11, 52.34], [5.55, 4.16, 53.01], [0.62, 4.16, 50.88], [2.03, 2.11, 50.83], [3.72, 2.11, 48.76], [5.4, 4.17, 48.8], [0.62, 4.17, 46.75], [2.03, 2.11, 46.75], [3.71, 2.11, 44.71], [5.37, 4.17, 44.71], [0.62, 4.17, 42.68], [2.03, 2.11, 42.68], [3.71, 2.11, 40.64], [5.37, 4.17, 40.64], [0.62, 4.17, 38.61], [2.03, 2.11, 38.61], [3.71, 2.11, 36.57], [5.37, 4.17, 36.57], [0.59, 4.13, 34.51], [2.06, 2.12, 34.46], [3.59, 2.04, 32.26], [5.24, 4.12, 32.54], [0.16, 4.57, 30.36], [1.74, 2.48, 30.14], [4.15, 6.22, 52.34], [5.55, 8.27, 53.01], [0.62, 8.28, 50.88], [2.03, 6.22, 50.83], [3.72, 6.22, 48.76], [5.4, 8.28, 48.8], [0.62, 8.28, 46.75], [2.03, 6.22, 46.75], [3.71, 6.22, 44.71], [5.37, 8.28, 44.71], [0.62, 8.28, 42.68], [2.03, 6.22, 42.68], [3.71, 6.22, 40.64], [5.37, 8.28, 40.64], [0.62, 8.28, 38.61], [2.03, 6.22, 38.61], [3.71, 6.22, 36.57], [5.37, 8.28, 36.57], [0.66, 8.26, 34.6], [2.0, 6.2, 34.55], [3.74, 6.24, 32.59], [5.37, 8.3, 32.62], [0.81, 8.29, 30.74], [1.91, 6.2, 30.66], [4.15, 10.33, 52.34], [5.55, 0.05, 53.01], [0.62, 0.05, 50.88], [2.03, 10.33, 50.83], [3.72, 10.33, 48.76], [5.4, 0.06, 48.8], [0.62, 0.05, 46.75], [2.03, 10.33, 46.75], [3.71, 10.34, 44.71], [5.37, 0.06, 44.71], [0.62, 0.05, 42.68], [2.03, 10.33, 42.68], [3.71, 10.34, 40.64], [5.37, 0.06, 40.64], [0.62, 0.05, 38.61], [2.03, 10.33, 38.61], [3.71, 10.34, 36.57], [5.37, 0.06, 36.57], [0.61, 0.13, 34.52], [1.98, 10.38, 34.61], [3.89, 10.46, 32.83], [5.5, 0.11, 32.36], [0.52, 11.75, 30.07], [2.21, 10.23, 30.86]], "relaxed_positions_A": [[4.3, 3.47, 7.58], [5.2, 1.05, 7.47], [5.19, 5.21, 8.79], [0.89, 0.9, 8.93], [0.48, 3.2, 8.65], [3.0, 12.29, 8.61], [0.97, 5.2, 10.37], [5.19, 0.99, 10.38], [4.06, 4.05, 10.5], [2.16, 2.09, 10.5], [4.05, 2.12, 12.07], [2.13, 4.04, 12.08], [0.0, 3.09, 12.04], [3.09, 12.33, 12.05], [2.13, 2.13, 13.6], [4.04, 4.04, 13.6], [5.21, 0.96, 13.77], [0.96, 5.21, 13.77], [5.2, 5.2, 15.3], [0.97, 0.97, 15.3], [0.0, 3.08, 15.3], [3.08, 0.0, 15.3], [0.96, 5.21, 16.83], [5.21, 0.96, 16.83], [4.04, 4.04, 17.0], [2.13, 2.13, 17.0], [4.05, 2.12, 18.53], [2.12, 4.05, 18.53], [0.0, 3.08, 18.53], [3.08, 0.0, 18.53], [2.13, 2.13, 20.06], [4.04, 4.04, 20.06], [5.21, 0.96, 20.23], [0.96, 5.21, 20.23], [5.2, 5.2, 21.76], [0.97, 0.97, 21.76], [0.0, 3.08, 21.76], [3.08, 0.0, 21.76], [0.96, 5.21, 23.29], [5.21, 0.96, 23.29], [4.04, 4.04, 23.46], [2.13, 2.13, 23.46], [4.06, 2.12, 24.98], [2.11, 4.06, 25.0], [0.01, 3.08, 24.98], [3.08, 12.33, 24.99], [2.19, 2.08, 26.54], [4.04, 4.08, 26.46], [5.22, 0.9, 26.63], [0.99, 5.25, 26.76], [5.14, 5.17, 28.26], [0.99, 1.01, 28.28], [0.11, 3.14, 28.03], [3.02, 12.25, 28.46], [5.02, 1.21, 29.39], [3.84, 3.51, 29.36], [4.3, 9.63, 7.58], [5.2, 7.21, 7.47], [5.19, 11.38, 8.79], [0.89, 7.07, 8.93], [0.48, 9.37, 8.65], [3.0, 6.12, 8.61], [0.97, 11.36, 10.37], [5.19, 7.16, 10.38], [4.06, 10.21, 10.5], [2.16, 8.25, 10.5], [4.05, 8.29, 12.07], [2.13, 10.21, 12.08], [0.0, 9.26, 12.04], [3.09, 6.16, 12.05], [2.13, 8.29, 13.6], [4.04, 10.21, 13.6], [5.21, 7.13, 13.77], [0.96, 11.38, 13.77], [5.2, 11.37, 15.3], [0.97, 7.13, 15.3], [0.0, 9.25, 15.3], [3.08, 6.17, 15.3], [0.96, 11.38, 16.83], [5.21, 7.13, 16.83], [4.04, 10.21, 17.0], [2.13, 8.29, 17.0], [4.05, 8.29, 18.53], [2.12, 10.22, 18.53], [0.0, 9.25, 18.53], [3.08, 6.17, 18.53], [2.13, 8.29, 20.06], [4.04, 10.21, 20.06], [5.21, 7.13, 20.23], [0.96, 11.38, 20.23], [5.2, 11.37, 21.76], [0.97, 7.13, 21.76], [0.0, 9.25, 21.76], [3.08, 6.17, 21.76], [0.96, 11.38, 23.29], [5.21, 7.13, 23.29], [4.04, 10.21, 23.46], [2.13, 8.29, 23.46], [4.06, 8.28, 25.0], [2.12, 10.22, 25.0], [0.02, 9.23, 25.03], [3.06, 6.18, 25.0], [2.22, 8.28, 26.65], [4.08, 10.24, 26.47], [5.24, 7.1, 26.67], [1.02, 11.43, 26.73], [5.2, 11.38, 28.2], [0.93, 7.16, 28.35], [0.33, 9.4, 28.28], [2.99, 6.06, 28.36], [4.92, 7.32, 29.35], [4.0, 9.69, 29.33], [4.1, 2.13, 52.37], [5.5, 4.18, 53.03], [0.57, 4.19, 50.91], [1.98, 2.13, 50.86], [3.67, 2.14, 48.78], [5.35, 4.19, 48.82], [0.57, 4.19, 46.78], [1.98, 2.13, 46.77], [3.66, 2.14, 44.74], [5.32, 4.2, 44.74], [0.57, 4.19, 42.7], [1.98, 2.13, 42.7], [3.66, 2.14, 40.67], [5.32, 4.2, 40.67], [0.57, 4.19, 38.63], [1.98, 2.13, 38.63], [3.66, 2.14, 36.6], [5.32, 4.2, 36.6], [0.54, 4.15, 34.53], [2.0, 2.14, 34.51], [3.5, 2.03, 32.29], [5.18, 4.11, 32.56], [0.12, 4.54, 30.39], [1.74, 2.5, 30.14], [4.1, 6.24, 52.37], [5.5, 8.3, 53.03], [0.57, 8.3, 50.91], [1.98, 6.24, 50.86], [3.67, 6.25, 48.78], [5.35, 8.3, 48.82], [0.57, 8.3, 46.78], [1.98, 6.24, 46.77], [3.66, 6.25, 44.74], [5.32, 8.31, 44.74], [0.57, 8.3, 42.7], [1.98, 6.24, 42.7], [3.66, 6.25, 40.67], [5.32, 8.31, 40.67], [0.57, 8.3, 38.63], [1.98, 6.24, 38.63], [3.66, 6.25, 36.6], [5.32, 8.31, 36.6], [0.62, 8.29, 34.6], [1.95, 6.22, 34.57], [3.7, 6.25, 32.61], [5.35, 8.3, 32.6], [0.83, 8.25, 30.73], [1.9, 6.16, 30.65], [4.1, 10.35, 52.37], [5.5, 0.07, 53.03], [0.57, 0.08, 50.91], [1.98, 10.36, 50.86], [3.67, 10.36, 48.78], [5.35, 0.08, 48.82], [0.57, 0.08, 46.78], [1.98, 10.36, 46.77], [3.66, 10.36, 44.74], [5.32, 0.08, 44.74], [0.57, 0.08, 42.7], [1.98, 10.36, 42.7], [3.66, 10.36, 40.67], [5.32, 0.08, 40.67], [0.57, 0.08, 38.63], [1.98, 10.36, 38.63], [3.66, 10.36, 36.6], [5.32, 0.08, 36.6], [0.56, 0.15, 34.53], [1.96, 10.4, 34.61], [3.88, 10.48, 32.81], [5.47, 0.16, 32.36], [0.54, 11.76, 30.06], [2.19, 10.21, 30.86]], "largest_force_eV_per_A": 0.02}, "notes_on_the_results": {"warnings": ["FeGa₃'s bare levels, and so the dipole, are those of its partly filled plane, and may be far from a real surface's. So may the line-up, where the crystals hardly bond.", "The joined cell has rearranged, moving an atom of Ga in FeGa₃ by 2.4 Å, and another search could end elsewhere."]}, "run_times": ["structure search with the learned potential PET-MAD and D3 (184 atoms): 672 s on 16 vCPUs (AMD EPYC).", "r²SCAN+rVV10 potentials and edges of a bulk crystal in our DFT code, 2 runs (4 to 16 atoms): 4 to 7 s each on 16 vCPUs (AMD EPYC).", "HSE06 band edges of a bulk crystal in our DFT code (16 atoms): 9 s on 60 vCPUs (AMD EPYC).", "HSE06 band edges of a bulk crystal in our DFT code (4 atoms): 7 s on 16 vCPUs (AMD EPYC).", "r²SCAN+rVV10 relaxation of a slab in our DFT code, 8 runs (72 to 184 atoms): 63 to 4,163 s each on 16 vCPUs (AMD EPYC, Intel Xeon).", "r²SCAN+rVV10 single point of a slab in our DFT code, 7 runs (72 to 184 atoms): 49 to 639 s each on 16 vCPUs (AMD EPYC, Intel Xeon)."]}